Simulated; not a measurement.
{"material": "R-3c Ga₂O₃(01-12) on Cmc2₁ Si₂N₂O(110)", "family": "junctions of semiconductors and insulators", "design": {"substrate": "Si2N2O", "film": "Ga2O3 R-3c", "fit": 1}, "method": "One abrupt interface between two stoichiometric slabs in vacuum, at 0 K, with the film strained to the substrate. Indices are on the axes of each space group's standard setting. Each crystal was relaxed beforehand in r²SCAN+rVV10 in VASP. The learned potential PET-MAD ranked its faces and endings, and with D3 chose the arrangement, and but for magnetic metals and some other magnets set the film's thinning and inner displacements and each slab's far face, which DFT holds as they are. r²SCAN+rVV10 in our DFT code (PAW, 480 eV, dipole correction) relaxed up to 6 Å on each side of the interface, and the same atoms of each slab alone, for up to three pairs of endings. The values are those of the pair with the highest work of separation less the cost of its two cuts, which is the potential's less what the bare slabs gain in DFT. Band edges are those of the unstrained bulk crystals in HSE06, plus any spin–orbit shift from r²SCAN in VASP, lined up by the atoms' potentials in each slab's middle, and followed to the interface along any field there.", "check_against_measurements": {"summary": "The valence offsets were compared with published measurements on 103 pairs, whatever face was measured, and the conduction offsets on 40, many of them derived from measured gaps. They were 0.91 and 0.93 eV off (root mean square). Half of the valence offsets were within 0.38 eV, but 19 missed by over 1 eV, and the worst by 3.9 eV. Sorted afterwards, those with a face that is said to be made neutral by a partly filled plane, or with a warning of a field, did no better than predicting no change, and those with a gap of over 6 eV were about 1.2 eV off. The work and the dipole are unchecked. About a fifth of the library was added after this comparison: most of its magnets, ordered alloys and semimetals, every crystal of over 24 atoms, and those with Pr, Nd or a noble gas.", "properties": {"valence offset": {"bar": "missed, with a mean error in a change of 0.92 eV, against a bar of 0.35 and 1.76 for predicting no change", "least_change_taken_as_resolved": "0.95 eV"}, "conduction offset": {"bar": "missed, with a mean error in a change of 0.70 eV, against a bar of 0.35 and 1.42 for predicting no change", "least_change_taken_as_resolved": "0.95 eV"}}}, "known_limit": "Our DFT code often warns that a k-mesh, which is shifted off Γ, lacks the crystal's symmetry. For 107 bulk crystals with that warning, the HSE06 gaps were within 0.1 eV of VASP's. Its effect on the slabs is untested.", "warnings": ["Nothing tests how far the two crystals would react in time, or whether this interface could be grown. Other faces, endings or oxygen contents can give very different values."], "substrate": {"formula": "Si2N2O", "space_group": "Cmc2_1", "lattice_lengths_A": [8.874, 5.489, 4.849], "face": "(110)", "cells_in_the_ending": 1, "outer_planes_before_relaxing": "SiN, O at 0.6 Å, N at 1.2 Å, Si₂ at 1.6 Å", "on_the_relaxed_bare_face": "each element's outermost atom lies at a depth of 0.0 Å for N, 0.4 Å for Si and 0.5 Å for O", "hse06_gap_eV": 6.65, "r2scan_rvv10_gap_without_spin_orbit_coupling_eV": 5.54, "spin_orbit_coupling_included": false, "bare_ionisation_energy_eV": 7.83, "bare_electron_affinity_eV": 1.18}, "film": {"formula": "Ga2O3", "space_group": "R-3c", "lattice_lengths_A": [4.985, 4.985, 13.421], "face": "(01-12)", "cells_in_the_ending": 1, "outer_planes_before_relaxing": "O₂, Ga₂ at 0.3 Å, O₂ at 1.1 Å, Ga₂ at 1.9 Å", "on_the_relaxed_bare_face": "each element's outermost atom lies at a depth of 0.0 Å for O and 0.4 Å for Ga", "note": "The lattice lengths are the unstrained crystal's, and the bare levels the strained film's.", "hse06_gap_eV": 4.63, "r2scan_rvv10_gap_without_spin_orbit_coupling_eV": 3.53, "spin_orbit_coupling_included": true, "bare_ionisation_energy_eV": 8.11, "bare_electron_affinity_eV": 3.48}, "fit": "1 cell of Ga₂O₃(01-12) on 1 of Si₂N₂O(110), with [2-1-10] along [001], in 25.3 Å² and 90 atoms; the film is strained by −1.9% and −2.7% in the plane and +2.9% along its normal", "values": {"valence_offset_eV": -1.05, "conduction_offset_eV": -3.07, "work_of_separation_J_per_m2": 3.17, "shortest_distance_across_A": 1.67, "interface_dipole_eV": -0.77, "alignment": "staggered (type II), with the lower conduction edge in Ga₂O₃ and the higher valence edge in Si₂N₂O"}, "standard_errors": {}, "definitions": {"valence_offset_eV": "The film's valence edge less the substrate's.", "conduction_offset_eV": "The film's conduction edge less the substrate's.", "work_of_separation_J_per_m2": "The energy to part the interface into two relaxed slabs, with the film still strained.", "shortest_distance_across_A": "The shortest distance between an atom of the substrate and one of the film.", "interface_dipole_eV": "How far joining raises the film's levels against the substrate's, from where a common vacuum level puts them."}, "search": ["the learned potential PET-MAD, with D3's dispersion, relaxed 32 placings, and has a work of separation of 3.19 J/m² for this one", "Si₂N₂O ends, before relaxing and in one cell of its face, in SiN, O at 0.6 Å, N at 1.2 Å, Si₂ at 1.6 Å", "Ga₂O₃ ends, before relaxing and in one cell of its face, in O₂, Ga₂ at 0.3 Å, O₂ at 1.1 Å, Ga₂ at 1.9 Å"], "other_endings": [], "bonding": "shortest distance across 1.67 Å (O–Si, the film's atom first); contacts within 1.17 times their covalent radii and 0.7 Å of both atoms' shortest: O–Si 4.0 per nm² at 1.67 Å, Ga–N 4.0 per nm² at 1.89 Å", "structure": {"cell_A": [[4.849, 0.0, 0.0], [0.0, 5.217, 0.0], [0.0, 0.0, 50.4]], "symbols": "N Si O N Si Si N O Si N N Si O N Si Si N O Si N N Si O N Si Si N O Si N N Si O N Si Si N O Si N O O Ga Ga O O Ga Ga O O O O Ga Ga O O Ga Ga O O O O Ga Ga O O Ga Ga O O O O Ga Ga O O Ga Ga O O O O Ga Ga O O Ga Ga O O", "substrate_atoms": 40, "positions_from_the_learned_potential_A": [[0.73, 2.26, 7.24], [2.23, 2.62, 7.66], [2.81, 4.1, 7.77], [3.18, 1.46, 8.4], [0.03, 1.68, 8.64], [2.43, 0.01, 8.92], [0.75, 0.19, 9.21], [0.22, 2.77, 9.87], [4.85, 4.31, 10.33], [3.17, 4.71, 10.38], [0.75, 4.51, 11.86], [2.42, 4.88, 11.93], [2.68, 1.17, 12.46], [3.17, 3.77, 13.02], [4.85, 4.01, 13.33], [2.42, 2.33, 13.57], [0.75, 2.56, 13.89], [0.25, 5.16, 14.45], [4.85, 1.45, 14.98], [3.17, 1.84, 15.05], [0.75, 1.61, 16.53], [2.42, 1.99, 16.59], [2.68, 3.5, 17.13], [3.17, 0.89, 17.69], [4.85, 1.12, 18.0], [2.42, 4.66, 18.24], [0.75, 4.89, 18.56], [0.25, 2.27, 19.12], [4.85, 3.78, 19.66], [3.18, 4.17, 19.71], [0.75, 3.92, 21.19], [2.43, 4.3, 21.26], [2.68, 0.58, 21.82], [3.19, 3.16, 22.3], [4.85, 3.39, 22.65], [2.46, 1.74, 22.94], [0.78, 1.97, 23.22], [0.17, 4.54, 23.79], [4.84, 0.88, 24.28], [3.23, 1.33, 24.39], [0.63, 0.77, 43.16], [1.66, 3.38, 43.16], [2.2, 5.12, 42.73], [0.09, 2.51, 42.73], [3.85, 3.97, 42.11], [3.29, 1.36, 42.11], [4.74, 0.22, 41.27], [2.4, 2.83, 41.27], [1.61, 4.69, 40.86], [0.68, 2.08, 40.86], [3.1, 2.98, 39.47], [4.04, 0.36, 39.47], [4.79, 2.21, 39.11], [2.35, 4.81, 39.11], [1.4, 1.05, 38.31], [0.88, 3.66, 38.31], [2.35, 2.5, 37.5], [4.79, 5.11, 37.5], [4.05, 1.74, 37.17], [3.09, 4.35, 37.17], [0.66, 0.04, 35.72], [1.62, 2.65, 35.72], [2.37, 4.5, 35.39], [4.77, 1.89, 35.39], [3.83, 3.34, 34.58], [3.31, 0.73, 34.57], [4.77, 4.79, 33.76], [2.37, 2.18, 33.76], [1.62, 4.03, 33.43], [0.66, 1.42, 33.43], [3.09, 2.33, 31.98], [4.05, 4.94, 31.98], [4.79, 1.57, 31.65], [2.35, 4.18, 31.65], [1.41, 0.41, 30.84], [0.89, 3.02, 30.83], [2.34, 1.87, 30.03], [4.79, 4.47, 30.05], [4.04, 1.1, 29.72], [3.12, 3.7, 29.65], [0.71, 4.66, 28.26], [1.64, 1.98, 28.26], [2.41, 3.82, 27.86], [4.78, 1.28, 27.99], [3.9, 2.67, 27.06], [3.39, 0.09, 27.04], [0.07, 4.14, 26.46], [2.45, 1.6, 26.1], [1.67, 3.36, 26.06], [0.7, 0.74, 25.77]], "relaxed_positions_A": [[0.73, 2.26, 7.24], [2.23, 2.62, 7.66], [2.81, 4.1, 7.77], [3.18, 1.46, 8.4], [0.03, 1.68, 8.64], [2.43, 0.01, 8.92], [0.75, 0.19, 9.21], [0.22, 2.77, 9.87], [4.85, 4.31, 10.33], [3.17, 4.71, 10.38], [0.75, 4.51, 11.86], [2.42, 4.88, 11.93], [2.68, 1.17, 12.46], [3.17, 3.77, 13.02], [4.85, 4.01, 13.33], [2.42, 2.33, 13.57], [0.75, 2.56, 13.89], [0.25, 5.16, 14.45], [4.85, 1.45, 14.98], [3.17, 1.84, 15.05], [0.75, 1.61, 16.53], [2.42, 1.99, 16.59], [2.68, 3.5, 17.13], [3.17, 0.89, 17.69], [4.85, 1.12, 18.0], [2.42, 4.66, 18.24], [0.75, 4.89, 18.56], [0.25, 2.27, 19.12], [4.85, 3.78, 19.65], [3.17, 4.17, 19.71], [0.75, 3.93, 21.2], [2.43, 4.3, 21.26], [2.69, 0.58, 21.81], [3.18, 3.18, 22.32], [4.84, 3.39, 22.66], [2.45, 1.74, 22.93], [0.77, 1.96, 23.22], [0.18, 4.52, 23.83], [4.83, 0.87, 24.28], [3.22, 1.32, 24.39], [0.63, 0.77, 43.14], [1.66, 3.38, 43.14], [2.2, 5.12, 42.71], [0.09, 2.51, 42.71], [3.85, 3.96, 42.09], [3.29, 1.35, 42.09], [4.74, 0.22, 41.25], [2.4, 2.83, 41.25], [1.61, 4.68, 40.85], [0.68, 2.08, 40.85], [3.1, 2.97, 39.45], [4.04, 0.36, 39.45], [4.79, 2.2, 39.1], [2.35, 4.81, 39.1], [1.41, 1.05, 38.29], [0.89, 3.66, 38.29], [2.35, 2.5, 37.48], [4.79, 5.11, 37.48], [4.05, 1.74, 37.15], [3.09, 4.35, 37.15], [0.67, 0.04, 35.7], [1.62, 2.65, 35.7], [2.37, 4.5, 35.37], [4.77, 1.89, 35.37], [3.83, 3.34, 34.56], [3.31, 0.73, 34.56], [4.77, 4.79, 33.74], [2.37, 2.18, 33.75], [1.62, 4.03, 33.42], [0.67, 1.42, 33.42], [3.09, 2.33, 31.96], [4.05, 4.94, 31.96], [4.79, 1.57, 31.63], [2.35, 4.18, 31.63], [1.41, 0.41, 30.83], [0.89, 3.03, 30.83], [2.34, 1.87, 30.01], [4.79, 4.47, 30.02], [4.05, 1.1, 29.71], [3.11, 3.71, 29.65], [0.71, 4.66, 28.25], [1.63, 1.98, 28.26], [2.41, 3.83, 27.85], [4.77, 1.28, 27.97], [3.9, 2.69, 27.06], [3.38, 0.1, 27.04], [0.07, 4.15, 26.43], [2.45, 1.61, 26.09], [1.67, 3.36, 26.06], [0.69, 0.75, 25.79]], "largest_force_eV_per_A": 0.029}, "run_times": ["structure search with the learned potential PET-MAD and D3 (90 atoms): 271 s on 16 vCPUs (AMD EPYC).", "r²SCAN+rVV10 potentials and edges of a bulk crystal in our DFT code, 2 runs (10 atoms): 5 to 12 s each on 16 vCPUs (AMD EPYC).", "HSE06 band edges of a bulk crystal in our DFT code, 2 runs (10 atoms): 7 s each on 16 vCPUs (AMD EPYC).", "r²SCAN+rVV10 relaxation of a slab in our DFT code, 3 runs (40 to 90 atoms): 34 to 132 s each on 16 vCPUs (AMD EPYC, Intel Xeon).", "r²SCAN+rVV10 single point of a slab in our DFT code, 3 runs (40 to 90 atoms): 17 to 62 s each on 16 vCPUs (AMD EPYC)."]}